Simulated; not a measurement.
{"reaction": "Ti(CH3)Cl3 + AlI3 → TiCl3I + Al(CH3)I2", "what": "Exchange of ligands in the gas: CH3 on Ti changes places with I on the Al of AlI3.", "about": "One reaction of two uncharged molecules in the gas. The first is a precursor for atomic layer or chemical vapour deposition, a fragment of one or the product of its earlier exchanges, and the other a co-reactant, etchant, by-product or radical that it may meet. Such reactions run where doses overlap, and are only analogues of those on a surface. The reaction was listed by rule, so the same pair may react faster in another way, and its molecules may never have been made. Each is taken as a monomer, though some, such as BH3 and many of Al's, dimerise. Formulas show which atoms are joined, and no multiple bonds.", "method": {"program": "PySCF 2.15.1, in Gaussian basis sets with density fitting. Elements beyond Kr have scalar-relativistic core potentials, and lighter ones no relativity.", "search": "The learned potential OrbMol-v2 searched each molecule's shapes, conformers and spins. It sought the path from random guesses with the bonds half made, and by drawing the free molecules together, and followed each saddle down on both sides. Isomers of one complex are taken to interconvert freely.", "structures": "The lowest few forms of each molecule and the lowest path's saddles were relaxed in ωB97X-D3(BJ), in def2-TZVP with def2-SVP on C and H. So were that path's intermediates, and the reactants' complex and the deepest one where the potential binds them by over 34 kJ/mol, in one whole spin. That functional also gave the harmonic vibrations (by finite differences), the dipoles, the Mayer bond orders and the Hirshfeld charges, whose free atoms are spherical, spin-restricted Hartree–Fock ones.", "energies": "Single points on those structures in def2-TZVPD, with no counterpoise correction. ωB97M-V is the main method, and each molecule has the spin that is lowest in it. Open shells are unrestricted, and so is a singlet saddle, pair's complex or molecule with a partly filled d shell, where ωB97X-D3(BJ) finds that lower. Those states were tested for stability only in that functional, from which the others start. The d⁰ molecules of Cr, Ru and Os were tested too, unless a doubt says otherwise, but are taken as open shells only where all four functionals prefer that by 8 kJ/mol or more, since exact exchange favours it. Other singlet molecules are restricted and untested. r²SCAN has no exact exchange, and usually puts barriers too low. Spin–orbit coupling is left out, but for the levels of free O, OH and halogen atoms, which are from separate first-order PBE0 runs in our DFT code.", "CCSD(T)": "On restricted Hartree–Fock orbitals with a frozen core, in def2-TZVPP, plus MP2's change on going to def2-QZVPP. It isn't extrapolated to a complete basis. Transition metals' outer s and p shells, and the d shells of Ga to Br and In to I, are correlated in these valence bases with no counterpoise correction, which overbinds their saddles and complexes (by up to 26 kJ/mol, or 39%, in a few tests in MP2).", "thermal_terms": "Ideal gases at 1 bar, of rigid rotors with unscaled harmonic vibrations, each in one conformer. The entropy of modes under about 100 cm⁻¹ is damped by Grimme's formula. All the methods share these terms."}, "known_errors": ["Against measurements on small molecules, ωB97M-V missed three of our five marks. Its reaction enthalpies are off by 7 kJ/mol on average (8%) in 27 cases with no transition metal, which passed, and by 20 (24%) in 14 with one, which missed. Its 16 rates of abstraction are off threefold on average, which passed. Its 12 other rates are off twentyfold, and their changes between like cases by 106%, which missed. The worst are its only two of transition metals: Ti(NMe2)4 with NH3 is ten million times too slow, for no known reason, and Fe(CO)4 with H2, which changes spin, 20,000 times too fast. Its 20 activation energies are off by 7 kJ/mol (42%), which missed. In that order CCSD(T), which lacks that Ti case, is off by 6%, 16%, elevenfold, eightfold and 21%. Four more cases have no calculated rate. Nearly all the rates are of silanes and germanes, and none is of Mo, W, Ru, Rh or Ir, nor of an exchange between centres, a silylation, an addition to an oxo or a transfer of O.", "In 47 random cases with a rate, most of them small, a separate search from other random starts gave one over ten times higher in 1 (2%), by 300,000 times, and over ten times lower in 2.", "DFT refines only the potential's lowest saddle for a stage, unless that fails. "], "molecules": {"Ti(CH3)Cl3": {"spin": "singlet", "reacting_bonds": ["Ti–C 2.01 Å, order 1.20"], "dipole_D": 1.74, "symmetry_number": 3}, "AlI3": {"spin": "singlet", "reacting_bonds": ["Al–I 2.43 Å, order 1.29"], "charges_e": ["Al +0.35"], "dipole_D": 0.01, "symmetry_number": 6}, "TiCl3I": {"spin": "singlet", "reacting_bonds": ["Ti–I 2.50 Å, order 1.30"], "dipole_D": 0.55, "symmetry_number": 3}, "Al(CH3)I2": {"spin": "singlet", "reacting_bonds": ["Al–C 1.93 Å, order 1.14"], "charges_e": ["Al +0.44"], "dipole_D": 1.76, "symmetry_number": 2}}, "reaction_enthalpy_at_298_K_kJ_mol": {"ωB97M-V": -5.2, "PW6B95-D3(BJ)": -15.8, "PBE0-D3(BJ)": -15.4, "r²SCAN-D4": -23.5, "CCSD(T)": -18.2, "range": "18.3 kJ/mol, 117% of their mean size", "signs": "agree"}, "of_which_zero_point_kJ_mol": 1.6, "reaction_entropy_at_298_K_J_mol_K": 19.1, "ωB97M-V_reaction_free_energy_at_1_bar_kJ_mol": {"100 °C": -12.1, "200 °C": -13.4, "300 °C": -14.7, "400 °C": -15.8}, "paths": [{"whole_spin": "singlet", "tries": 216, "path": "The lowest found, which DFT didn't confirm whole, so it has no rate. A lower one may exist.", "stages": [{"no_saddle_in_DFT": "The potential has one between the reactants' complex and the products' complex. DFT converged one from it, but its descents didn't reach those minima.", "electronic_energy_of_the_potentials_saddle_over_the_free_reactants_kJ_mol": {"ωB97M-V": 16.0, "PW6B95-D3(BJ)": 2.5, "PBE0-D3(BJ)": 6.3, "r²SCAN-D4": 13.4, "range": "13.5 kJ/mol, 141% of their mean size", "signs": "agree"}}], "lowest_complexes_found": [{"what": "the reactants' complex", "enthalpy_over_the_free_reactants_at_298_K_kJ_mol": {"ωB97M-V": -57.7, "PW6B95-D3(BJ)": -66.4, "PBE0-D3(BJ)": -63.0, "r²SCAN-D4": -49.5, "range": "16.9 kJ/mol, 29% of their mean size", "signs": "agree"}, "entropy_at_298_K_J_mol_K": -170.7, "parting": ["Ti–C 2.01 Å, order 1.24", "Al–I 2.58 Å, order 0.72"], "forming": ["Ti–I 2.75 Å, order 0.72", "Al–C 4.13 Å, order 0.00"], "other_bonds_between_the_two": ["Cl–Al 2.21 Å, order 0.78"], "charge_on_the_first_reactants_atoms_e": 0.01}]}], "run_times": ["search over shapes, conformers and spins, with the learned potential OrbMol-v2, 4 runs (4 to 8 atoms): 13 to 20 s each on 4 vCPUs (AMD EPYC, Intel Xeon).", "ωB97X-D3(BJ) relaxations and vibrations, and single points in four functionals, in PySCF, 4 runs (4 to 8 atoms): 127 to 237 s each on 8 vCPUs (AMD EPYC).", "search for a reaction's path, with the learned potential OrbMol-v2, 2 runs (12 atoms): 145 to 425 s each on 16 vCPUs (Intel Xeon).", "ωB97X-D3(BJ) saddle search and vibrations, and single points in four functionals, in PySCF (12 atoms): 12,476 s on 16 vCPUs (Intel Xeon).", "ωB97X-D3(BJ) relaxation of a complex, its vibrations, and single points in four functionals, in PySCF (12 atoms): 2,167 s on 16 vCPUs (AMD EPYC).", "CCSD(T) in a triple-zeta basis, and MP2 in that and a quadruple-zeta one, in PySCF, 4 runs (4 to 8 atoms): 268 to 821 s each on 8 vCPUs (AMD EPYC)."]}